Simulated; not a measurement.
{"formula": "FrCm(SO4)2", "space_group": "P-3", "property": "orbital make-up of the electronic states", "method": {"name": "r²SCAN, with Löwdin's projections of the states", "program": "our DFT code", "known_error": "In our tests on 61 crystals, our DFT code and VASP agreed within 0.05 eV on a centre and 1 point on a share nine times in ten, but another choice of orbitals often changes a share by 10 to 60% of itself, and typically moves a centre by 0.1 eV, or by 0.3 for an early metal's d and 0.7 for a metal's p."}, "notes": ["Our DFT code projects the states on free atoms' orbitals, made orthogonal by Löwdin's method, and our own script averages over energy, so counts and shares are approximate.", "A shell's centre is the mean energy of the middle 80% of its filled states, over all its element's atoms, and its marks are the means around their 10% and 90% points. Its count includes its share of the bonds, so a formally empty shell has one too.", "What a shell has below the lowest energy that is counted, as in the 2s bands of N, O and F, is left out, so its count can be short.", "Energies are from the valence-band top, and states are counted down to −12 eV. A shell may have gaps between its marks, so its centre is a mean and needn't be a level. Weight in a distant band can pull a mark far out, and the centre too.", "In reality the 5f states of Cm are much changed by spin–orbit coupling and by correlation, which are left out, so their figures are only a rough guide.", "The shares of the highest filled and the lowest empty state are means over any states that are degenerate with them. Those within 0.3 eV can differ, since a flatter band nearby can outweigh that state.", "The rest of the states lies in shells that aren't named, such as most elements' outer s, or in no orbital, as between the atoms. Most metals' empty p shells aren't projected on, so their neighbours' counts and shares take in part of that weight.", "The d shell of Cm is wide enough to take in part of the neighbours' states, so its weight in the filled states can be too high.", "The remaining notes are on the crystal's structure and ground state.", "Nearly all the compounds of Cm and Fr from which the hull is built are copies of like elements' compounds, so a missing competing phase is likelier than usual.", "The gap in r²SCAN is typically 20 to 30% too narrow, by our tests.", "With spin–orbit coupling a gap in r²SCAN is usually too narrow, so it needn't be nearer the real one than the gap without.", "r²SCAN can choose the wrong magnetic order, or give one to a crystal that really has none."], "caution": "The crystal's structure or ground state is in some doubt; see the notes after the results.", "structure": {"cell": {"a": 5.395, "c": 9.021}, "sites": [["Fr", "1a", 0, 0, 0], ["Cm", "1b", 0, 0, 0.5], ["S", "2d", "1/3", "2/3", 0.2839], ["O", "2d", "1/3", "2/3", 0.1231], ["O", "6g", 0.109, 0.3844, 0.3424]], "relaxed_in": "r²SCAN", "starting_structure": "a guess, made by putting other elements into another crystal's structure, with its cell estimated from like compounds, by learned potentials and a fit to DFT's volumes"}, "values": {"filled_shells": {"Cm 6d": {"electrons_per_atom": 1.1, "centre_eV": -4.61, "lower_mark_eV": -8.9, "upper_mark_eV": -1.1}, "Cm 5f": {"electrons_per_atom": 7.1, "centre_eV": -0.73, "lower_mark_eV": -1.8, "upper_mark_eV": -0.2}, "S 3p": {"electrons_per_atom": 1.2, "centre_eV": -6.39, "lower_mark_eV": -7.1, "upper_mark_eV": -4.1}, "O 2p": {"electrons_per_atom": 4.9, "centre_eV": -3.07, "lower_mark_eV": -7.0, "upper_mark_eV": -0.7}}, "shares_within_0.3_eV_of_the_valence_band_top_percent": {"Cm 5f": 56, "O 2p": 42, "the rest": 2}, "shares_within_0.3_eV_of_the_conduction_band_bottom_percent": {"Cm 5f": 98, "O 2p": 1, "the rest": 1}, "shares_of_the_highest_filled_state_percent": {"O 2p": 49, "Cm 5f": 49, "the rest": 1}, "shares_of_the_lowest_empty_state_percent": {"Cm 5f": 99, "the rest": 1}}, "ground_state": {"method": "r²SCAN", "program": "our DFT code", "energy_above_hull_meV_per_atom": 8, "magnetic_order": "antiferromagnetic", "kind_of_order_is_decided_in_this_method": false}, "notes_on_the_results": {"notes": ["The remaining notes are on the crystal's structure and ground state.", "The magnetic order is undecided, since the lowest states are too close to rank with confidence."]}, "run_times": {"this_property": ["Our DFT code, r²SCAN single point with density of states (24 atoms, 45 k-points, 396-point k-mesh for the density of states, spin-polarised): 3.7 min on 16 vCPUs (Intel Xeon)."]}}